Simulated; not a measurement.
{"formula": "NbMoSe5", "space_group": "P2_1/m", "property": "plasma frequency and Fermi velocity", "method": {"name": "r²SCAN+rVV10", "program": "The DFT code and BoltzTraP2 26.3.1", "known_error": "In our tests on 28 metals, its plasma frequencies missed the measured ones by 13% in the median and were mostly too high, most of all in the magnets Fe and FeSn, at 1.7 and 2.6 times the measured."}, "notes": ["BoltzTraP2 interpolated the bands from 480 irreducible k-points. The sums over the Fermi surface are at 300 K, without spin–orbit coupling. The plasma frequency is Drude's, unscreened. All electrons are taken to have one mean free path λ, which isn't calculated. Correlations that make electrons heavier are left out."], "structure": {"cell": {"a": 9.414, "b": 3.446, "c": 10.261, "beta": 113.05}, "sites": [["Nb", "2e", 0.2181, 0.25, 0.1359], ["Mo", "2e", 0.9604, 0.25, 0.5898], ["Se", "2e", 0.2496, 0.25, 0.4113], ["Se", "2e", 0.5525, 0.25, 0.7423], ["Se", "2e", 0.6621, 0.25, 0.9897], ["Se", "2e", 0.8256, 0.25, 0.3277], ["Se", "2e", 0.9923, 0.25, 0.8626]], "relaxed_in": "r²SCAN+rVV10", "starting_structure": "a guess, made by putting other elements into another crystal's structure, and relaxing or resizing it with learned potentials"}, "values": {"plasma_frequency_eV": 1.93, "rms_fermi_velocity_1e5_m_per_s": 4.05, "resistivity_times_mean_free_path_1e-16_ohm_m2": 53.8, "lowest_plasma_frequency_eV": 0.49, "highest_plasma_frequency_eV": 3.14, "resistivity_times_mean_free_path_along_best_axis_1e-16_ohm_m2": 20.3, "resistivity_times_mean_free_path_along_worst_axis_1e-16_ohm_m2": 835}, "ground_state": {"method": "r²SCAN+rVV10", "program": "dft", "energy_above_hull_meV_per_atom": 61, "magnetic_order": "none"}, "notes_on_the_results": {"notes": ["The plasma frequency is 3.14 eV along b, 1.04 at 5° from a and 0.49 at 5° from the normal to the ab plane, with a root mean square of 1.93. On their own k-mesh, these sums have 0.19 states per eV and atom at the Fermi level.", "The resistivity times λ is 20.3 × 10⁻¹⁶ Ω m² along b, 190 at 5° from a and 835 at 5° from the normal to the ab plane, with a harmonic mean of 53.8."]}, "run_times": {"this_property": ["r²SCAN+rVV10 single point with band energies, 5 runs (14 atoms, 144 k-points): from 17 s (bands at 78 k-points) to 58 s (bands at 320 k-points) on 16 vCPUs (Intel Xeon), summing to 3.2 min.", "BoltzTraP2, band interpolation and Boltzmann transport, 3 runs (14 atoms, 5 bands): from 2 s (78 irreducible k-points) to 2 s (480 irreducible k-points) on 4 vCPUs (AMD EPYC), summing to 6 s.", "Together these used 52 vCPU-minutes."]}}